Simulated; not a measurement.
{"formula": "Ba5Ga2Ge7", "space_group": "C2/m", "property": "orbital make-up of the electronic states", "method": {"name": "r²SCAN, with Löwdin's projections of the states", "program": "our DFT code", "known_error": "In our tests on 61 crystals, our DFT code and VASP agreed within 0.05 eV on a centre and 1 point on a share nine times in ten, but another choice of orbitals often changes a share by 10 to 60% of itself, and typically moves a centre by 0.1 eV, or by 0.3 for an early metal's d and 0.7 for a metal's p."}, "notes": ["Our DFT code projects the states on free atoms' orbitals, made orthogonal by Löwdin's method, and our own script averages over energy, so counts and shares are approximate.", "A shell's centre is the mean energy of the middle 80% of its filled states, over all its element's atoms, and its marks are the means around their 10% and 90% points. Its count includes its share of the bonds, so a formally empty shell has one too.", "Energies are from the Fermi level, and states are counted down to −17 eV. A shell may have gaps between its marks, so its centre is a mean and needn't be a level. Weight in a distant band can pull a mark far out, and the centre too.", "Densities of states are of both spins, and are converged to about 5%, except beside narrow peaks and in dips. Those at the Fermi level are averaged over about 0.1 eV, so beside a steep edge they take in its tail.", "The rest of the states lies in shells that aren't named, such as most elements' outer s, or in no orbital, as between the atoms. Most metals' empty p shells aren't projected on, so their neighbours' counts and shares take in part of that weight.", "The empty d shell of Ba is projected on for the shares, and not for the counts.", "The d shell of Ba is wide enough to take in part of the neighbours' states, so its weight at the Fermi level can be too high.", "These states are calculated without spin–orbit coupling, which would split Ba 5p."], "values": {"filled_shells": {"Ba 5p": {"electrons_per_atom": 6.0, "centre_eV": -13.98, "lower_mark_eV": -14.3, "upper_mark_eV": -13.4}, "Ga 4s": {"electrons_per_atom": 1.2, "centre_eV": -6.73, "lower_mark_eV": -10.5, "upper_mark_eV": -2.8}, "Ga 4p": {"electrons_per_atom": 2.3, "centre_eV": -3.62, "lower_mark_eV": -10.3, "upper_mark_eV": -0.9}, "Ge 4s": {"electrons_per_atom": 1.5, "centre_eV": -8.22, "lower_mark_eV": -11.4, "upper_mark_eV": -4.2}, "Ge 4p": {"electrons_per_atom": 3.2, "centre_eV": -2.6, "lower_mark_eV": -7.8, "upper_mark_eV": -0.8}}, "states_at_the_fermi_level_per_eV_per_atom": 0.31, "mean_states_per_eV_per_atom_in_ranges_from_the_fermi_level": {"−1.5 to 0 eV": 0.37, "−0.3 to 0 eV": 0.36, "0 to 0.3 eV": 0.26, "0 to 1.5 eV": 0.44}, "shares_at_the_fermi_level_percent": {"Ba 5d": 44, "Ge 4p": 38, "Ga 4p": 8, "Ge 4s": 3, "Ga 4s": 2, "the rest": 4}, "states_at_the_fermi_level_per_eV_per_atom_of_its_element": {"Ba 5d": 0.38, "Ga 4s": 0.048, "Ga 4p": 0.17, "Ge 4s": 0.018, "Ge 4p": 0.24}}, "structure": {"cell": {"a": 8.645, "b": 10.333, "c": 18.609, "beta": 103.31}, "sites": [["Ba", "4g", 0, 0.2102, 0], ["Ba", "4h", 0, 0.2508, 0.5], ["Ba", "4i", 0.26, 0, 0.855], ["Ba", "8j", 0.1549, 0.2249, 0.2899], ["Ga", "4i", 0.2732, 0, 0.57], ["Ga", "4i", 0.437, 0, 0.2336], ["Ge", "4i", 0.0834, 0, 0.651], ["Ge", "4i", 0.1431, 0, 0.1447], ["Ge", "4i", 0.2074, 0, 0.4335], ["Ge", "4i", 0.3184, 0, 0.0471], ["Ge", "4i", 0.4438, 0, 0.3674], ["Ge", "8j", 0.1484, 0.3144, 0.858]], "relaxed_in": "r²SCAN", "starting_structure": "a guess, made by putting other elements into another crystal's structure, and relaxing or resizing it with learned potentials"}, "ground_state": {"method": "r²SCAN", "program": "our DFT code", "energy_above_hull_meV_per_atom": 1, "magnetic_order": "none"}, "notes_on_the_results": {"notes": ["Within 1.5 eV of the Fermi level the density of states, per eV and atom and averaged over about 0.1 eV, is highest (0.76) at the lower end of that range. Within 1.5 eV of the Fermi level it is lowest (0.19) at −0.80 eV."]}, "run_times": {"this_property": ["Our DFT code, r²SCAN single point with density of states, 2 runs (28 atoms, 108 k-points, 400-point k-mesh for the density of states): 5.0 to 6.1 min each on 16 vCPUs (Intel Xeon).", "Of these, the runs added for the analysis of the shells (methods run: r²SCAN) used 81 vCPU-minutes.", "Of these, the runs added for the analysis of the Fermi level (methods run: r²SCAN) used 98 vCPU-minutes.", "A calculation may also rest on runs that weren't added for it."]}}